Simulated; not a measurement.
{"formula": "Ca5Sn3F", "space_group": "I4/mcm", "property": "plasma frequency and Fermi velocity", "method": {"name": "r²SCAN", "program": "The DFT code and BoltzTraP2 26.3.1", "known_error": "In our tests on 28 metals, its plasma frequencies missed the measured ones by 13% in the median and were mostly too high, most of all in the magnets Fe and FeSn, at 1.7 and 2.6 times the measured."}, "notes": ["BoltzTraP2 interpolated the bands from 114 irreducible k-points. The sums over the Fermi surface are at 300 K, without spin–orbit coupling. The plasma frequency is Drude's, unscreened. All electrons are taken to have one mean free path λ, which isn't calculated. Correlations that make electrons heavier are left out.", "These are the figures of the magnetic order that is given, and can change much with that order."], "caution": "The crystal's structure or ground state is in some doubt; see the notes after the results.", "structure": {"cell": {"a": 8.153, "c": 15.006}, "sites": [["Ca", "4c", 0, 0, 0], ["Ca", "16l", 0.1597, 0.6597, 0.1523], ["Sn", "4a", 0, 0, 0.25], ["Sn", "8h", 0.3734, 0.8734, 0], ["F", "4b", 0, 0.5, 0.25]], "relaxed_in": "r²SCAN", "starting_structure": "a guess, made by putting other elements into another crystal's structure, and relaxing or resizing it with learned potentials"}, "values": {"plasma_frequency_eV": 1.48, "rms_fermi_velocity_1e5_m_per_s": 2.0, "resistivity_times_mean_free_path_1e-16_ohm_m2": 50.6, "lowest_plasma_frequency_eV": 1.2, "highest_plasma_frequency_eV": 1.91, "resistivity_times_mean_free_path_along_best_axis_1e-16_ohm_m2": 32.6, "resistivity_times_mean_free_path_along_worst_axis_1e-16_ohm_m2": 69.9, "spin_polarisation_of_current_percent": -32}, "ground_state": {"method": "r²SCAN", "program": "dft", "energy_above_hull_meV_per_atom": 0, "magnetic_order": "ferromagnetic", "kind_of_order_is_decided_in_this_method": false}, "notes_on_the_results": {"notes": ["The plasma frequency is 1.20 eV in the ab plane and 1.91 along c, with a root mean square of 1.48.", "The resistivity times λ is 69.9 × 10⁻¹⁶ Ω m² in the ab plane and 32.6 along c, with a harmonic mean of 50.6.", "The mean plasma frequency is 0.86 eV for the majority spin and 1.20 eV for the minority spin, which add in squares. In these sums the two spins have 0.22 and 0.36 states per eV and atom, with root-mean-square velocities of 1.89 and 2.07 × 10⁵ m/s. With one relaxation time, the current's spin polarisation is 32%, in favour of the minority spin.", "The remaining notes are on the crystal's structure and ground state.", "The magnetic order is undecided, since the lowest states are too close to rank with confidence. DFT often gives a metal weak moments that the real one lacks, so this one's may not be real."]}, "run_times": {"this_property": ["r²SCAN single point with band energies, 5 runs (18 atoms, 200 k-points, spin-polarised): from 35 s (bands at 20 k-points) to 2.1 min (bands at 320 k-points) on 16 vCPUs (AMD EPYC), summing to 6.4 min.", "BoltzTraP2, band interpolation and Boltzmann transport, 3 runs (18 atoms, 10 bands): from 2 s (20 irreducible k-points) to 3 s (114 irreducible k-points) on 4 vCPUs (AMD EPYC), summing to 7 s.", "Together these used 1.7 vCPU-hours."]}}